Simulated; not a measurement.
{"formula": "EuHAt", "space_group": "P4/nmm", "property": "relaxed structure and formation energy", "method": {"name": "r²SCAN+rVV10", "program": "our DFT code", "known_error": "On layered crystals in our tests, it missed measured formation enthalpies by 0.08 eV per atom and volumes by 1.9% on average."}, "notes": ["DFT took every step of the relaxation. No distortion of lower symmetry was looked for, except any that an order of spins or orbitals brings, so the crystal may be unstable against one.", "The values with spin–orbit coupling rest on a further run, with no atom moved and the spins started along c. All the others leave it out. In our tests on six compounds, our DFT code and VASP differed by 0.01 eV per atom on average in the coupling's effect on the formation energy.", "The hull is built from a list of measured and predicted phases of these elements, in the same method. Most of those were relaxed by a learned potential and then loosely by DFT, which in a few left the potential's cell as it was.", "The formation energy leaves out zero-point energy, which matters with so much hydrogen.", "Our list of phases has no other structure of this formula, so none was compared.", "Nearly all the compounds of At from which the hull is built are copies of like elements' compounds, so a missing competing phase is likelier than usual.", "r²SCAN can make the volume of a compound of divalent Eu 5% too small. Spin–orbit coupling, left out unless a result names it, is strong in At. In our r²SCAN tests it raised four astatides' formation energies by 0.2 eV per At atom, lowered KAtF₄'s by as much, and narrowed the astatides' gaps by up to 0.9 eV.", "Astatine has no stable isotope, so this crystal is radioactive.", "With spin–orbit coupling a gap in r²SCAN+rVV10 is usually too narrow, so it needn't be nearer the real one than the gap without.", "r²SCAN+rVV10 can choose the wrong magnetic order, or give one to a crystal that really has none."], "caution": "Some of these results are doubtful; see the notes after them.", "values": {"formation_energy_eV_per_atom": -1.208, "energy_above_hull_meV_per_atom": 0, "band_gap_eV": 0.78, "gap_is_direct": false, "least_direct_gap_eV": 0.88, "density_g_per_cm3": 7.62, "volume_Å3_per_atom": 26.37, "magnetic_order": "ferromagnetic", "kind_of_order_is_decided_in_this_method": false, "net_moment_μB_per_formula_unit": 7.0, "formation_energy_with_spin_orbit_eV_per_atom": -1.132, "band_gap_with_spin_orbit_eV": 0.57, "dimensions_of_bonding": 2, "is_polar": false, "nearest_neighbours_Å": {"Eu–H": 2.44, "Eu–At": 3.42}, "neighbours": {"Eu": "4 H at 2.44 Å and 4 At at 3.42 Å [EuH₄At₄ square antiprism; 1 more At at 4.04 Å]", "H": "4 Eu at 2.44 Å", "At": "4 Eu at 3.42 Å"}, "shortest_distances_of_other_pairs_Å": {"Eu–Eu": 3.85}, "lowest_mixture_of_other_formulas": [{"formula": "Eu2H3At", "space_group": "P-3m1", "share_of_atoms": 0.667, "formation_energy_eV_per_atom": -0.951, "structure_is_by_analogy": true}, {"formula": "EuAt2", "space_group": "P-3m1", "share_of_atoms": 0.333, "formation_energy_eV_per_atom": -1.584, "structure_is_by_analogy": true}], "energy_above_that_mixture_meV_per_atom": -46}, "structure": {"origin_choice": 2, "cell": {"a": 4.255, "c": 8.74}, "sites": [["Eu", "2c", 0.25, 0.25, 0.1376], ["H", "2a", 0.75, 0.25, 0], ["At", "2c", 0.25, 0.25, 0.6756]], "relaxed_in": "r²SCAN+rVV10", "before_relaxation": {"source": "a guess, made by putting other elements into another crystal's structure, with its cell estimated from like compounds, by learned potentials and a fit to DFT's volumes", "space_group": "P4/nmm", "origin_choice": 2, "cell": {"a": 4.082, "c": 9.019}, "sites": [["Eu", "2c", 0.25, 0.25, 0.1378], ["H", "2a", 0.75, 0.25, 0], ["At", "2c", 0.25, 0.25, 0.6907]]}}, "notes_on_the_results": {"notes": ["Through its 4 H, Eu shares edges with 4 Eu, and corners with 4 Eu (Eu–H–Eu 121°). That count leaves out At.", "The strongest bonds, judged by their lengths, form layers, and the shortest contact between those is At–At at 4.30 Å.", "The formation energy is relative to distorted bcc Eu (antiferromagnetic in r²SCAN+rVV10), H₂ molecules and solid At₂ (a calculated form, as the solid has never been made).", "The relaxed crystal is itself among the listed phases, one built by analogy with a form of SrHI.", "The magnetic order is undecided, since the lowest states are too close to rank with confidence.", "The gap depends on the order: in r²SCAN+rVV10 and on the same k-points, another state, with opposed spins and no net moment, has a gap that is 0.18 eV wider.", "The band gap is indirect, from Z to M. Both edges of the gap belong to the majority spin. The least direct gap within one spin lies at M. r²SCAN puts europium's filled 4f states too high, so the real gap may be much wider than r²SCAN's.", "Spin–orbit coupling changes the gap by at most a third, and on average narrows the direct gaps by under a third of the least one, so the bands are taken not to be inverted by it."]}, "run_times": {"relaxation_and_ground_state": ["Our DFT code, r²SCAN+rVV10 single point, 8 runs (spin-polarised): from 18 s (6 atoms, 64 k-points, light settings) to 45 s (6 atoms, 64 k-points) on 4 vCPUs, summing to 3.9 min.", "Our DFT code, r²SCAN+rVV10 single point (24 atoms, 16 k-points, spin-polarised, light settings): 66 s on 16 vCPUs (Intel Xeon).", "Our DFT code, r²SCAN+rVV10 relaxation, unconverged (6 atoms, 128 k-points, spin-polarised, 30 steps): 10 min on 4 vCPUs (AMD EPYC).", "Our DFT code, r²SCAN+rVV10 relaxation, 4 runs (spin-polarised): from 19 s (6 atoms, 128 k-points, 2 steps) to 2.1 min (6 atoms, 288 k-points, 5 steps) on 16 vCPUs (Intel Xeon), summing to 3.7 min.", "Our DFT code, r²SCAN+rVV10 single point with band energies, 2 runs (6 atoms, 288 k-points, spin-polarised): 15 s (bands at 47 k-points) and 24 s (bands at 102 k-points) on 16 vCPUs (Intel Xeon).", "Our DFT code, r²SCAN+rVV10 single point with band energies (6 atoms, 64 k-points, bands at 14 k-points, spin-polarised): 30 s on 4 vCPUs (Intel Xeon).", "Our DFT code, r²SCAN+rVV10+SOC single point with band energies (6 atoms, 64 k-points, bands at 14 k-points): 3.5 min on 4 vCPUs (Intel Xeon).", "Our DFT code, r²SCAN+rVV10+SOC single point with band energies (6 atoms, 64 k-points, with a search for the band edges over many further k-points): 66 s on 16 vCPUs (AMD EPYC).", "Together these used 3.0 vCPU-hours."]}}